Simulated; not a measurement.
{"series": "Diffusion of Pb along grain boundaries of Ir (fcc)", "what_changes": "the boundary", "about": "These values are gathered from the members' own records, and the series may have further members that aren't given here. A pair of members is compared in the methods that have both. The methods disagree on it if two put it in opposite orders, each by more than any stated margin, and it's otherwise too close to tell if one is within that margin. Signs are counted likewise. A percentage is null where the mean size is within the margin. Agreement between methods doesn't show that they're right.", "quantities": [{"quantity": "activation energy in the easiest direction, in eV", "methods_and_checks": ["r²SCAN forms and saddles in the DFT code, from a learned potential's search, with the other methods as single points on those structures, scaled to their own lattices. They're at 0 K, with one defect in a small periodic cell. Each activation energy counts from the lowest state in its own cell, so a boundary that binds the mover can have a higher one than the crystal and still carry more. H, B, C, N and O were made to travel only as interstitials. This sort missed its lab check, of activation energies in metals. Differences between guests in one metal were off by 0.41 eV, or 148% of their measured size. Differences between metals' self-diffusion were off by 0.50 eV, or 54% of their measured size. Most guests' measurements are of the triple product, which includes segregation, and were compared with the route's top over the guest in the perfect crystal. The median of three of our higher-energy boundaries stood for a polycrystal. Each was taken in its easiest direction, though a real polycrystal needs the harder ones too."], "members": [{"member": "Σ11 (113)[1-10] symmetric tilt boundary", "r²SCAN": 2.67, "PBEsol": 2.85, "RPBE": 2.56}, {"member": "Σ5 (210)[001] symmetric tilt boundary", "note": "For Pb as an interstitial, or on a site beside an interstitial Ir atom, at the boundary: in this narrow cell it can travel through its periodic image, by a closed row of displaced atoms or by leaving a part of itself behind, which is no lone defect's route. Such forms, and the hops whose proposed paths do so, were set aside. ", "r²SCAN": 3.15, "PBEsol": 3.37, "RPBE": 2.91}, {"member": "Σ5 (310)[001] symmetric tilt boundary", "r²SCAN": 2.85, "PBEsol": 3.21, "RPBE": 2.66}], "agreement": {"margin": 0.05, "all methods": {"on_each_member's_sign": {"agree": 3, "disagree": 0}, "on_each_pair's_order": {"agree": 3, "disagree": 0}}, "PBEsol against r²SCAN": {"on_each_member's_sign": {"agree": 3, "disagree": 0}, "on_each_pair's_order": {"agree": 3, "disagree": 0}, "mean_difference": 0.253, "mean_absolute_difference_as_percent_of_the_mean_size": 8.8, "mean_absolute_difference_in_changes_between_members_as_percent_of_their_mean_size": 37.5}, "RPBE against r²SCAN": {"on_each_member's_sign": {"agree": 3, "disagree": 0}, "on_each_pair's_order": {"agree": 3, "disagree": 0}, "mean_difference": -0.18, "mean_absolute_difference_as_percent_of_the_mean_size": 6.2, "mean_absolute_difference_in_changes_between_members_as_percent_of_their_mean_size": 27.1}}}, {"quantity": "segregation energy of the lowest state, in eV (negative where it's bound)", "methods_and_checks": ["r²SCAN forms and saddles in the DFT code, from a learned potential's search, with the other methods as single points on those structures, scaled to their own lattices. They're at 0 K, with one defect in a small periodic cell. Each activation energy counts from the lowest state in its own cell, so a boundary that binds the mover can have a higher one than the crystal and still carry more. H, B, C, N and O were made to travel only as interstitials. This sort missed its lab check, of activation energies in metals. Differences between guests in one metal were off by 0.41 eV, or 148% of their measured size. Differences between metals' self-diffusion were off by 0.50 eV, or 54% of their measured size. Most guests' measurements are of the triple product, which includes segregation, and were compared with the route's top over the guest in the perfect crystal. The median of three of our higher-energy boundaries stood for a polycrystal. Each was taken in its easiest direction, though a real polycrystal needs the harder ones too."], "members": [{"member": "Σ11 (113)[1-10] symmetric tilt boundary", "r²SCAN": -0.75, "PBEsol": -0.71, "RPBE": -0.78}, {"member": "Σ5 (210)[001] symmetric tilt boundary", "note": "For Pb as an interstitial, or on a site beside an interstitial Ir atom, at the boundary: in this narrow cell it can travel through its periodic image, by a closed row of displaced atoms or by leaving a part of itself behind, which is no lone defect's route. Such forms, and the hops whose proposed paths do so, were set aside. ", "r²SCAN": -1.98, "PBEsol": -2.0, "RPBE": -2.02}, {"member": "Σ5 (310)[001] symmetric tilt boundary", "r²SCAN": -1.89, "PBEsol": -1.97, "RPBE": -1.87}], "agreement": {"margin": 0.05, "all methods": {"on_each_member's_sign": {"agree": 3, "disagree": 0}, "on_each_pair's_order": {"agree": 2, "disagree": 0, "too_close_to_tell": 1}}, "PBEsol against r²SCAN": {"on_each_member's_sign": {"agree": 3, "disagree": 0}, "on_each_pair's_order": {"agree": 2, "disagree": 0, "too_close_to_tell": 1}, "mean_difference": -0.02, "mean_absolute_difference_as_percent_of_the_mean_size": 3.0, "mean_absolute_difference_in_changes_between_members_as_percent_of_their_mean_size": 9.8}, "RPBE against r²SCAN": {"on_each_member's_sign": {"agree": 3, "disagree": 0}, "on_each_pair's_order": {"agree": 3, "disagree": 0}, "mean_difference": -0.0167, "mean_absolute_difference_as_percent_of_the_mean_size": 1.9, "mean_absolute_difference_in_changes_between_members_as_percent_of_their_mean_size": 4.9}}}, {"quantity": "activation energy in the easiest direction less the perfect crystal's, in eV", "methods_and_checks": ["r²SCAN forms and saddles in the DFT code, from a learned potential's search, with the other methods as single points on those structures, scaled to their own lattices. They're at 0 K, with one defect in a small periodic cell. Each activation energy counts from the lowest state in its own cell, so a boundary that binds the mover can have a higher one than the crystal and still carry more. H, B, C, N and O were made to travel only as interstitials. This sort missed its lab check, of activation energies in metals. Differences between guests in one metal were off by 0.41 eV, or 148% of their measured size. Differences between metals' self-diffusion were off by 0.50 eV, or 54% of their measured size. Most guests' measurements are of the triple product, which includes segregation, and were compared with the route's top over the guest in the perfect crystal. The median of three of our higher-energy boundaries stood for a polycrystal. Each was taken in its easiest direction, though a real polycrystal needs the harder ones too."], "members": [{"member": "Σ11 (113)[1-10] symmetric tilt boundary", "r²SCAN": -0.95, "PBEsol": -1.11, "RPBE": -0.82}, {"member": "Σ5 (210)[001] symmetric tilt boundary", "note": "For Pb as an interstitial, or on a site beside an interstitial Ir atom, at the boundary: in this narrow cell it can travel through its periodic image, by a closed row of displaced atoms or by leaving a part of itself behind, which is no lone defect's route. Such forms, and the hops whose proposed paths do so, were set aside. ", "r²SCAN": -0.47, "PBEsol": -0.6, "RPBE": -0.47}, {"member": "Σ5 (310)[001] symmetric tilt boundary", "r²SCAN": -0.77, "PBEsol": -0.76, "RPBE": -0.72}], "agreement": {"margin": 0.05, "all methods": {"on_each_member's_sign": {"agree": 3, "disagree": 0}, "on_each_pair's_order": {"agree": 3, "disagree": 0}}, "PBEsol against r²SCAN": {"on_each_member's_sign": {"agree": 3, "disagree": 0}, "on_each_pair's_order": {"agree": 3, "disagree": 0}, "mean_difference": -0.0933, "mean_absolute_difference_as_percent_of_the_mean_size": 13.7, "mean_absolute_difference_in_changes_between_members_as_percent_of_their_mean_size": 35.4}, "RPBE against r²SCAN": {"on_each_member's_sign": {"agree": 3, "disagree": 0}, "on_each_pair's_order": {"agree": 3, "disagree": 0}, "mean_difference": 0.06, "mean_absolute_difference_as_percent_of_the_mean_size": 8.2, "mean_absolute_difference_in_changes_between_members_as_percent_of_their_mean_size": 27.1}}}, {"quantity": "activation energy of that mover's dilute flux in the easiest direction less the perfect crystal's, in eV (with the segregation energy counted)", "methods_and_checks": ["r²SCAN forms and saddles in the DFT code, from a learned potential's search, with the other methods as single points on those structures, scaled to their own lattices. They're at 0 K, with one defect in a small periodic cell. Each activation energy counts from the lowest state in its own cell, so a boundary that binds the mover can have a higher one than the crystal and still carry more. H, B, C, N and O were made to travel only as interstitials. This sort missed its lab check, of activation energies in metals. Differences between guests in one metal were off by 0.41 eV, or 148% of their measured size. Differences between metals' self-diffusion were off by 0.50 eV, or 54% of their measured size. Most guests' measurements are of the triple product, which includes segregation, and were compared with the route's top over the guest in the perfect crystal. The median of three of our higher-energy boundaries stood for a polycrystal. Each was taken in its easiest direction, though a real polycrystal needs the harder ones too."], "members": [{"member": "Σ11 (113)[1-10] symmetric tilt boundary", "r²SCAN": -1.7, "PBEsol": -1.82, "RPBE": -1.6}, {"member": "Σ5 (210)[001] symmetric tilt boundary", "note": "For Pb as an interstitial, or on a site beside an interstitial Ir atom, at the boundary: in this narrow cell it can travel through its periodic image, by a closed row of displaced atoms or by leaving a part of itself behind, which is no lone defect's route. Such forms, and the hops whose proposed paths do so, were set aside. ", "r²SCAN": -2.46, "PBEsol": -2.6, "RPBE": -2.49}, {"member": "Σ5 (310)[001] symmetric tilt boundary", "r²SCAN": -2.66, "PBEsol": -2.73, "RPBE": -2.58}], "agreement": {"margin": 0.05, "all methods": {"on_each_member's_sign": {"agree": 3, "disagree": 0}, "on_each_pair's_order": {"agree": 3, "disagree": 0}}, "PBEsol against r²SCAN": {"on_each_member's_sign": {"agree": 3, "disagree": 0}, "on_each_pair's_order": {"agree": 3, "disagree": 0}, "mean_difference": -0.11, "mean_absolute_difference_as_percent_of_the_mean_size": 4.8, "mean_absolute_difference_in_changes_between_members_as_percent_of_their_mean_size": 7.3}, "RPBE against r²SCAN": {"on_each_member's_sign": {"agree": 3, "disagree": 0}, "on_each_pair's_order": {"agree": 3, "disagree": 0}, "mean_difference": 0.05, "mean_absolute_difference_as_percent_of_the_mean_size": 3.1, "mean_absolute_difference_in_changes_between_members_as_percent_of_their_mean_size": 13.5}}}]}